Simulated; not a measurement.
{"formula": "Sr2AgSi3", "space_group": "Fddd", "property": "orbital make-up of the electronic states", "method": {"name": "r²SCAN, with Löwdin's projections of the states", "program": "our DFT code", "known_error": "In our tests on 61 crystals, our DFT code and VASP agreed within 0.05 eV on a centre and 1 point on a share nine times in ten, but another choice of orbitals often changes a share by 10 to 60% of itself, and typically moves a centre by 0.1 eV, or by 0.3 for an early metal's d and 0.7 for a metal's p."}, "notes": ["Our DFT code projects the states on free atoms' orbitals, made orthogonal by Löwdin's method, and our own script averages over energy, so counts and shares are approximate.", "A shell's centre is the mean energy of the middle 80% of its filled states, over all its element's atoms, and its marks are the means around their 10% and 90% points. Its count includes its share of the bonds, so a formally empty shell has one too.", "Energies are from the Fermi level, and states are counted down to −12 eV, or −17 for Si 3p. A shell may have gaps between its marks, so its centre is a mean and needn't be a level. Weight in a distant band can pull a mark far out, and the centre too.", "Densities of states are of both spins, and are converged to about 5%, except beside narrow peaks and in dips. Those at the Fermi level are averaged over about 0.1 eV, so beside a steep edge they take in its tail.", "The rest of the states lies in shells that aren't named, such as most elements' outer s, or in no orbital, as between the atoms. Most metals' empty p shells aren't projected on, so their neighbours' counts and shares take in part of that weight.", "The empty d shell of Sr is projected on for the shares, and not for the counts.", "The d shell of Sr is wide enough to take in part of the neighbours' states, so its weight at the Fermi level can be too high."], "values": {"filled_shells": {"Ag 4d": {"electrons_per_atom": 9.8, "centre_eV": -5.55, "lower_mark_eV": -6.3, "upper_mark_eV": -4.6}, "Si 3p": {"electrons_per_atom": 3.5, "centre_eV": -2.83, "lower_mark_eV": -6.8, "upper_mark_eV": -0.7}}, "states_at_the_fermi_level_per_eV_per_atom": 0.18, "mean_states_per_eV_per_atom_in_ranges_from_the_fermi_level": {"−1.5 to 0 eV": 0.35, "−0.3 to 0 eV": 0.23, "0 to 0.3 eV": 0.13, "0 to 1.5 eV": 0.3}, "shares_at_the_fermi_level_percent": {"Si 3p": 49, "Sr 4d": 39, "Ag 4d": 2, "the rest": 10}, "states_at_the_fermi_level_per_eV_per_atom_of_its_element": {"Sr 4d": 0.21, "Ag 4d": 0.02, "Si 3p": 0.18}}, "structure": {"origin_choice": 2, "cell": {"a": 8.448, "b": 14.641, "c": 18.563}, "sites": [["Sr", "16g", 0.125, 0.125, 0.0006], ["Sr", "16g", 0.125, 0.125, 0.5006], ["Ag", "16f", 0.125, 0.2919, 0.125], ["Si", "16f", 0.125, 0.4632, 0.125], ["Si", "32h", 0.1169, 0.2941, 0.8764]], "relaxed_in": "r²SCAN", "starting_structure": "a guess, made by putting other elements into another crystal's structure, and relaxing or resizing it with learned potentials"}, "ground_state": {"method": "r²SCAN", "program": "our DFT code", "energy_above_hull_meV_per_atom": 0, "magnetic_order": "none"}, "notes_on_the_results": {"notes": ["Within 1.5 eV of the Fermi level the density of states, per eV and atom and averaged over about 0.1 eV, is highest (0.55) at −0.80 eV. It stays above half of that from −1.28 to −0.48 eV. Within 1.5 eV of the Fermi level it is lowest (0.12) at +0.15 eV."]}, "run_times": {"this_property": ["Our DFT code, r²SCAN single point with density of states, 2 runs (24 atoms, 5×5×5 k-mesh, 10×10×10 k-mesh for the density of states): 2.3 to 3.5 min each on 16 vCPUs (Intel Xeon).", "Of these, the runs added for the analysis of the shells (methods run: r²SCAN) used 36 vCPU-minutes.", "Of these, the runs added for the analysis of the Fermi level (methods run: r²SCAN) used 55 vCPU-minutes.", "A calculation may also rest on runs that weren't added for it."]}}